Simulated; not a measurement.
{"property": "local vibrational modes of a defect", "host": "α-Al₂O₃", "formula": "Al2O3", "defect": "C on a site of Al paired with N on a site of O", "symbol": "C_Al–N_O", "charge": "-2", "space_group_of_the_host": "R-3c", "series": ["Local modes of N on a site of O paired with another defect, in α-Al₂O₃", "Local modes of C_Al–N_O in α-Al₂O₃, by charge", "Local modes of C_Al–N_O(-2) across hosts"], "method": "Every value is calculated by DFT, and not measured, in the plane-wave PAW program VASP 6.6.1, and is in the meta-GGA r²SCAN unless it's under another method's name. The cell has 80 sites, on the lattice of r²SCAN in our DFT code, with one mean-value k-point, a cutoff of 500 eV and the PAW files Al, C_GW_new, N_GW_new and O_GW_new. Its charge has a uniform background, and its forces no correction for that. Each run began with a rough one in PBEsol, from neutral atoms, whose mismatch in charge can set off a BRMIX warning there. The form and spin that it starts from were the lowest at this charge in HSE06, in a search of many sites, shapes and spins in our DFT code, on an earlier build, in which this charge is stable for some Fermi levels. That leaves out states whose carrier spreads into the host's bands. Such a search misses a lower form in about 4% of cases. r²SCAN relaxed that start, and moved each light atom (N#2 and C#1) by ±0.02 Å along three axes. The other force constants began as the perfect supercell's in r²SCAN, with guessed springs for new bonds. Those that a local mode needs were then calculated, by further moves along it, until at least 95% of it lay along calculated moves. That analysis is by our own code. To compare methods, the screened hybrid HSE06 and the GGAs PBEsol and RPBE were each set to relax the defect in that cell, and to move it there along the highest of those modes, up to three (only the highest of a degenerate set), allowing for a small change in their shape. All keep that one lattice. Each method's own would change its values. There is no dispersion term, spin–orbit coupling, temperature or zero-point expansion of the lattice.", "lab_check": "For modes of heavier atoms, r²SCAN passed a check against 45 measured lines in semiconductors, with none in an oxide. It found no mode for one. Its harmonic values of the rest were 2.0% off on average and 9% at worst, and its changes between defects in one host were 8% off, with the right sign in 269 of the 270 that were over 3%. HSE06 was about 2% off, and PBEsol and RPBE 3 to 4% too low. Over both H and heavier atoms, 45 isotope shifts were 4.6% off. Most of the measured lines were read in abstracts, reviews and tables, and no mode in a gap of the host's bands was among them.", "known_error": "In 95 defects in oxides, nitrides and other crystals with wide gaps, a cell of about twice this size changed local modes by 0.5% on average and 2.6% at most, but for one that relaxed otherwise. A 2×2×2 k-mesh changed those of about 120 defects by 0.2% on average and 3% at most. Harder PAW files at 950 eV changed 115 defects' modes by 0.5% on average and 7% at most. Moving every atom changed three defects' by at most 0.2%. A mode near a band's edge can count as local in one cell and not in another, and one can be missed if it's weakly localised, above all in a gap, or if it lies mostly on a displaced neighbour. Under 1,000 cm⁻¹ HSE06's values, which come from its forces, are now and then rough. ", "definitions": "A local mode here lies outside the perfect crystal's phonon bands (over 1% above their top, or in a gap and 2.5% clear of them), and has at least 30% of its kinetic energy on the light atoms and their neighbours. The defect's other atoms may have modes of their own, which are given apart, and only where they were calculated and lie over 2% above the bands. The point group is that of the atoms within about 3 Å of the defect, to 0.05 Å. Modes that it makes degenerate are given as one, at their mean, since the cell's shape and its k-points can split them, and can lower the point group too. Wavenumbers are harmonic unless they're called anharmonic, and are for each element's commonest isotope. Whether a mode shows in infrared absorption or Raman scattering isn't calculated. A light atom's force constants and own wavenumbers are with every other atom held, along its three principal axes, and aren't lines of a spectrum. Its quartiles are those of the wavenumbers among which its kinetic energy along that axis is shared once all atoms move. Inside the host's bands these are rough, since they rest mostly on the perfect crystal's force constants, and are no sharp lines. A small v is a vacancy.", "structure_in_r²SCAN": {"shape": "One C lies 0.65 Å from a 6-fold site of Al, with 1 N at 1.22 Å, 5 O at 2.24 to 2.77 Å and 4 Al at 2.47 to 2.86 Å. One N lies on a 4-fold site of O, with 1 C at 1.22 Å and 3 Al at 1.91 to 2.10 Å. Those two atoms are 1.22 Å apart.", "point_group": "C1", "atoms_Å": {"C#1": "0.000 0.000 0.000", "N#2": "-0.499 0.979 0.525", "Al#3": "-2.200 0.881 1.387", "Al#4": "0.281 2.299 1.826", "Al#5": "0.327 2.270 -0.917"}, "largest_force_left_eV/Å": 0.003}, "electrons_in_r²SCAN": {"net_spin_μB": 0, "least_gap_within_one_spin_at_the_k_point_eV": 3.99, "energies_of_other_net_spins_above_it_unrelaxed_eV": {"2 μB": 2.79}}, "top_of_the_host's_phonon_bands_in_r²SCAN": "877 cm⁻¹, from the force constants of a perfect cell of 190 sites. Those lack the long-range field of the longest longitudinal optical waves, which may lie higher, or in a gap. Without that field a gap among the optical bands can also close, and a mode in it then isn't listed.", "local_modes": [{"r²SCAN_wavenumber_cm⁻¹": 1780, "degeneracy": 1, "lies": "103% above the host's phonon bands", "motion": "It mainly stretches C#1–N#2.", "shares_of_its_kinetic_energy": {"N#2": 0.5, "C#1": 0.49}, "moves_for_a_longest_of_1": {"C#1": "0.41 -0.80 -0.44", "N#2": "-0.39 0.73 0.42"}, "changes_of_bonds_with_those_moves": {"C#1–N#2": 1.93, "N#2–Al#3": -0.5, "N#2–Al#4": -0.58}, "direction_of_N#2's_move": "63° from the c axis", "isotopes_in_r²SCAN": [{"change": "¹⁵N in place of ¹⁴N at N#2", "wavenumber_cm⁻¹": 1751, "shift_cm⁻¹": -29.7}, {"change": "¹³C in place of ¹²C at C#1", "wavenumber_cm⁻¹": 1746, "shift_cm⁻¹": -34.1}], "by_method_cm⁻¹": {"r²SCAN": 1780, "HSE06": 1853, "PBEsol": 1691, "RPBE": 1694}, "methods'_range_as_%_of_their_mean": 9.2}], "light_atoms_in_r²SCAN": [{"atom": "N#2", "neighbours_Å": {"C#1": 1.218, "Al#3": 1.909, "Al#4": 2.011, "Al#5": 2.105}, "principal_axes": [{"axis": "-0.43 0.77 0.47", "force_constant_eV/Å²": 85.8, "own_wavenumber_cm⁻¹": 1291, "quartiles_cm⁻¹": [350, 850, 1780]}, {"axis": "0.75 0.59 -0.29", "force_constant_eV/Å²": 15.9, "own_wavenumber_cm⁻¹": 556, "quartiles_cm⁻¹": [440, 550, 670]}, {"axis": "0.50 -0.23 0.84", "force_constant_eV/Å²": 8.74, "own_wavenumber_cm⁻¹": 412, "quartiles_cm⁻¹": [320, 360, 460]}]}, {"atom": "C#1", "neighbours_Å": {"N#2": 1.218}, "principal_axes": [{"axis": "-0.41 0.80 0.43", "force_constant_eV/Å²": 72.7, "own_wavenumber_cm⁻¹": 1284, "quartiles_cm⁻¹": [350, 720, 1780]}, {"axis": "0.82 0.53 -0.22", "force_constant_eV/Å²": 12.5, "own_wavenumber_cm⁻¹": 532, "quartiles_cm⁻¹": [460, 530, 590]}, {"axis": "0.41 -0.26 0.88", "force_constant_eV/Å²": 9.12, "own_wavenumber_cm⁻¹": 455, "quartiles_cm⁻¹": [340, 450, 510]}]}], "bonds_by_method_Å": {"C#1–N#2": {"r²SCAN": 1.218, "HSE06": 1.21, "PBEsol": 1.235, "RPBE": 1.236}}, "host_crystal": {"primitive_cell_Å": ["-4.7596 0.0000 0.0000", "2.3798 -4.1219 0.0000", "-2.3798 1.3740 4.3321"], "supercell_matrices": {"80 sites": [[-2, -2, 0], [-2, 0, 0], [0, 0, -2]]}}, "run_times": ["r²SCAN relaxation, force constants and local modes, in VASP, in the small cell (80 atoms): 1,314 s on 16 vCPUs (Intel Xeon).", "HSE06 relaxation and displacements, in VASP, in the small cell (80 atoms): 1,338 s on 16 vCPUs (AMD EPYC).", "PBEsol relaxation and displacements, in VASP, in the small cell (80 atoms): 254 s on 16 vCPUs (Intel Xeon).", "RPBE relaxation and displacements, in VASP, in the small cell (80 atoms): 219 s on 16 vCPUs (Intel Xeon).", "r²SCAN single point at another spin, in VASP, in the small cell (80 atoms): 151 s on 16 vCPUs (Intel Xeon)."]}